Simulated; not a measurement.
{"material": "Fm-3m AgBr(100) on F-43m InSb(100)", "family": "junctions of semiconductors and insulators", "design": {"substrate": "InSb", "film": "AgBr", "fit": 1}, "method": "One abrupt interface between two stoichiometric slabs in vacuum, at 0 K, with the film strained to the substrate. Indices are on the axes of each space group's standard setting. Each crystal was relaxed beforehand in r²SCAN+rVV10 in VASP. The learned potential PET-MAD ranked its faces and endings, and with D3 chose the arrangement, and but for magnetic metals and some other magnets set the film's thinning and inner displacements and each slab's far face, which DFT holds as they are. r²SCAN+rVV10 in our DFT code (PAW, 480 eV, dipole correction) relaxed up to 6 Å on each side of the interface, and the same atoms of each slab alone, for up to three pairs of endings. The values are those of the pair with the highest work of separation less the cost of its two cuts, which is the potential's less what the bare slabs gain in DFT. Band edges are those of the unstrained bulk crystals in HSE06, plus any spin–orbit shift from r²SCAN in VASP, lined up by the atoms' potentials in each slab's middle, and followed to the interface along any field there.", "check_against_measurements": {"summary": "The valence offsets were compared with published measurements on 103 pairs, whatever face was measured, and the conduction offsets on 40, many of them derived from measured gaps. They were 0.91 and 0.93 eV off (root mean square). Half of the valence offsets were within 0.38 eV, but 19 missed by over 1 eV, and the worst by 3.9 eV. Sorted afterwards, those with a face that is said to be made neutral by a partly filled plane, or with a warning of a field, did no better than predicting no change, and those with a gap of over 6 eV were about 1.2 eV off. The work and the dipole are unchecked. About a fifth of the library was added after this comparison: most of its magnets, ordered alloys and semimetals, every crystal of over 24 atoms, and those with Pr, Nd or a noble gas.", "properties": {"valence offset": {"bar": "missed, with a mean error in a change of 0.92 eV, against a bar of 0.35 and 1.76 for predicting no change", "least_change_taken_as_resolved": "0.95 eV"}, "conduction offset": {"bar": "missed, with a mean error in a change of 0.70 eV, against a bar of 0.35 and 1.42 for predicting no change", "least_change_taken_as_resolved": "0.95 eV"}}}, "known_limit": "Our DFT code often warns that a k-mesh, which is shifted off Γ, lacks the crystal's symmetry. For 107 bulk crystals with that warning, the HSE06 gaps were within 0.1 eV of VASP's. Its effect on the slabs is untested.", "warnings": ["Nothing tests how far the two crystals would react in time, or whether this interface could be grown. Other faces, endings or oxygen contents can give very different values."], "caution": "Some of these results are doubtful; see the notes after them.", "substrate": {"formula": "InSb", "space_group": "F-43m", "lattice_lengths_A": [6.528, 6.528, 6.528], "face": "(100)", "cells_in_the_ending": 2, "outer_planes_before_relaxing": "In, Sb₂ at 1.6 Å", "on_the_relaxed_bare_face": "each element's outermost atom lies at a depth of 0.0 Å for In and 0.1 Å for Sb", "hse06_gap_eV": 0.09, "r2scan_rvv10_gap_without_spin_orbit_coupling_eV": 0.09, "spin_orbit_coupling_included": true, "bare_ionisation_energy_eV": 4.43, "bare_electron_affinity_eV": 4.34}, "film": {"formula": "AgBr", "space_group": "Fm-3m", "lattice_lengths_A": [5.74, 5.74, 5.74], "face": "(100)", "cells_in_the_ending": 1, "outer_planes_before_relaxing": "AgBr, AgBr at 2.9 Å", "on_the_relaxed_bare_face": "each element's outermost atom lies at a depth of 0.0 Å for Br and 0.3 Å for Ag", "note": "The lattice lengths are the unstrained crystal's, and the bare levels the strained film's.", "hse06_gap_eV": 1.94, "r2scan_rvv10_gap_without_spin_orbit_coupling_eV": 1.24, "spin_orbit_coupling_included": true, "bare_ionisation_energy_eV": 6.01, "bare_electron_affinity_eV": 4.07}, "fit": "5 cells of AgBr(100) on 4 of InSb(100), with [031] along [01-1], in 85.2 Å² and 136 atoms; the film is strained by +1.7% and +1.7% in the plane and −1.4% along its normal", "values": {"valence_offset_eV": -1.44, "conduction_offset_eV": 0.42, "work_of_separation_J_per_m2": 0.67, "shortest_distance_across_A": 2.7, "interface_dipole_eV": 0.15, "alignment": "straddling (type I), with the lower conduction edge in InSb and the higher valence edge in InSb"}, "standard_errors": {}, "definitions": {"valence_offset_eV": "The film's valence edge less the substrate's.", "conduction_offset_eV": "The film's conduction edge less the substrate's.", "work_of_separation_J_per_m2": "The energy to part the interface into two relaxed slabs, with the film still strained.", "shortest_distance_across_A": "The shortest distance between an atom of the substrate and one of the film.", "interface_dipole_eV": "How far joining raises the film's levels against the substrate's, from where a common vacuum level puts them."}, "search": ["the learned potential PET-MAD, with D3's dispersion, relaxed 32 placings of 2 pairs of endings, and has a work of separation of 0.66 J/m² for this one", "InSb(100) is made neutral by a partly filled outer plane, and ends, before relaxing and in 2 cells of its face, in In, Sb₂ at 1.6 Å", "AgBr ends, before relaxing and in one cell of its face, in AgBr, AgBr at 2.9 Å"], "other_endings": ["in the same DFT with InSb ending in Sb, In₂ at 1.6 Å, which ranks 0.31 J/m² behind: valence offset −0.49 eV, conduction offset +1.36 eV, dipole +0.24 eV and work of separation 0.65 J/m², with a bare ionisation energy of 5.28 eV for InSb and Ag–In nearest across (its joined cell's furthest atom, of Ag, moved 2.61 Å; less sure, for charge in r²SCAN's own bands, a rearranged joined cell and the start of a reaction or of mixing)"], "bonding": "shortest distance across 2.70 Å (Ag–Sb, the film's atom first); contacts within 1.17 times their covalent radii and 0.7 Å of both atoms' shortest: Ag–Sb 7.0 per nm² at 2.70–3.32 Å, Br–In 4.7 per nm² at 2.76–2.80 Å, Ag–In 1.2 per nm² at 3.32 Å", "structure": {"cell_A": [[0.0, 9.231, 0.0], [-9.231, 0.0, 0.0], [0.0, 0.0, 56.0]], "symbols": "In Sb Sb In In Sb Sb In In Sb Sb In In Sb Sb In In Sb Sb In In Sb Sb In In Sb Sb In In Sb Sb In In Sb Sb In In Sb Sb In In Sb Sb In In Sb Sb In In Sb Sb In In Sb Sb In Ag Br Ag Br Ag Br Ag Br Ag Br Ag Br Ag Br Ag Br Ag Br Ag Br Ag Br Ag Br Ag Br Ag Br Ag Br Ag Br Ag Br Ag Br Ag Br Ag Br Ag Br Ag Br Ag Br Ag Br Ag Br Ag Br Ag Br Ag Br Ag Br Ag Br Ag Br Ag Br Ag Br Ag Br Ag Br Ag Br Ag Br Ag Br Ag Br Ag Br", "substrate_atoms": 56, "positions_from_the_learned_potential_A": [[-2.29, 6.9, 6.81], [-0.36, 2.31, 6.79], [-8.83, 6.92, 6.79], [-9.23, 9.23, 8.48], [-9.23, 4.61, 8.48], [-6.92, 4.6, 10.14], [-2.3, 4.63, 10.14], [-2.31, 6.92, 11.75], [-2.31, 2.31, 11.75], [-9.23, 2.31, 13.38], [-9.23, 6.92, 13.38], [-0.0, 0.0, 15.02], [0.0, 4.62, 15.02], [-6.92, 4.62, 16.65], [-2.31, 4.62, 16.65], [-6.92, 2.31, 18.28], [-2.31, 2.31, 18.28], [-0.0, 2.31, 19.91], [0.0, 6.92, 19.91], [-0.0, 0.0, 21.54], [0.0, 4.62, 21.54], [-6.93, 4.6, 23.14], [-2.3, 4.57, 23.16], [-6.94, 2.29, 24.76], [-6.8, 6.89, 24.78], [-0.0, 2.04, 26.41], [-9.18, 7.19, 26.21], [-9.21, 4.67, 27.26], [-6.9, 2.29, 6.81], [-4.98, 6.92, 6.79], [-4.21, 2.31, 6.79], [-4.61, 4.61, 8.48], [-4.61, 9.23, 8.48], [-2.3, 9.22, 10.14], [-6.92, 0.01, 10.14], [-6.92, 2.31, 11.75], [-6.92, 6.92, 11.75], [-4.62, 6.92, 13.38], [-4.62, 2.31, 13.38], [-4.62, 4.62, 15.02], [-4.62, 0.0, 15.02], [-2.31, 0.0, 16.65], [-6.92, 0.0, 16.65], [-2.31, 6.92, 18.28], [-6.92, 6.92, 18.28], [-4.62, 6.92, 19.91], [-4.62, 2.31, 19.91], [-4.62, 4.62, 21.54], [-4.62, 0.0, 21.54], [-2.34, 9.22, 23.18], [-6.9, 9.21, 23.15], [-2.34, 6.87, 24.78], [-2.38, 2.28, 24.85], [-4.57, 6.73, 26.65], [-4.71, 2.89, 26.38], [-4.67, 0.24, 27.13], [-7.73, 3.71, 48.96], [-1.27, 4.63, 49.21], [-1.26, 4.64, 46.39], [-7.72, 3.71, 46.21], [-7.73, 3.71, 43.43], [-1.27, 4.63, 43.43], [-1.27, 4.63, 40.6], [-7.73, 3.71, 40.6], [-7.73, 3.71, 37.77], [-1.27, 4.63, 37.77], [-1.27, 4.63, 34.94], [-7.73, 3.71, 34.94], [-7.88, 4.15, 32.12], [-1.39, 4.6, 32.25], [-0.33, 2.25, 29.45], [-7.34, 4.24, 29.29], [-4.04, 5.56, 48.96], [-6.81, 6.48, 49.21], [-6.8, 6.49, 46.39], [-4.03, 5.56, 46.21], [-4.04, 5.55, 43.43], [-6.81, 6.48, 43.43], [-6.81, 6.48, 40.6], [-4.04, 5.55, 40.6], [-4.04, 5.55, 37.77], [-6.81, 6.48, 37.77], [-6.81, 6.48, 34.94], [-4.04, 5.55, 34.94], [-3.88, 5.64, 31.78], [-6.48, 6.56, 32.08], [-5.55, 6.35, 29.31], [-2.21, 4.4, 28.85], [-5.88, 0.02, 48.96], [-8.65, 0.94, 49.21], [-8.64, 0.95, 46.39], [-5.87, 0.02, 46.21], [-5.88, 0.01, 43.43], [-8.65, 0.94, 43.43], [-8.65, 0.94, 40.6], [-5.88, 0.01, 40.6], [-5.88, 0.01, 37.77], [-8.65, 0.94, 37.77], [-8.65, 0.94, 34.94], [-5.88, 0.01, 34.94], [-5.9, 0.21, 32.08], [-8.65, 1.37, 31.95], [-8.92, 9.16, 28.07], [-6.37, 0.07, 29.31], [-2.19, 1.86, 48.96], [-4.96, 2.79, 49.21], [-4.95, 2.79, 46.39], [-2.18, 1.87, 46.21], [-2.19, 1.86, 43.43], [-4.96, 2.78, 43.43], [-4.96, 2.78, 40.6], [-2.19, 1.86, 40.6], [-2.19, 1.86, 37.77], [-4.96, 2.78, 37.77], [-4.96, 2.78, 34.94], [-2.19, 1.86, 34.94], [-2.22, 1.85, 31.93], [-4.88, 2.89, 31.89], [-4.74, 3.03, 29.14], [-2.68, 0.66, 29.08], [-0.34, 7.4, 48.96], [-3.11, 8.33, 49.21], [-3.1, 8.33, 46.39], [-0.34, 7.41, 46.21], [-0.35, 7.4, 43.43], [-3.12, 8.32, 43.43], [-3.12, 8.32, 40.6], [-0.35, 7.4, 40.6], [-0.35, 7.4, 37.77], [-3.12, 8.32, 37.77], [-3.12, 8.32, 34.94], [-0.35, 7.4, 34.94], [-0.16, 7.82, 32.39], [-3.21, 8.39, 32.21], [-2.89, 7.09, 29.44], [-0.2, 7.25, 29.9]], "relaxed_positions_A": [[-2.29, 6.9, 6.81], [-0.36, 2.31, 6.79], [-8.83, 6.92, 6.79], [-9.23, 9.23, 8.48], [-9.23, 4.61, 8.48], [-6.92, 4.6, 10.14], [-2.3, 4.63, 10.14], [-2.31, 6.92, 11.75], [-2.31, 2.31, 11.75], [-9.23, 2.31, 13.38], [-9.23, 6.92, 13.38], [0.0, 0.0, 15.02], [0.0, 4.62, 15.02], [-6.92, 4.62, 16.65], [-2.31, 4.62, 16.65], [-6.92, 2.31, 18.28], [-2.31, 2.31, 18.28], [0.0, 2.31, 19.91], [0.0, 6.92, 19.91], [0.0, 0.0, 21.54], [0.0, 4.62, 21.54], [-6.93, 4.6, 23.14], [-2.3, 4.57, 23.18], [-6.96, 2.29, 24.77], [-6.83, 6.87, 24.81], [-0.01, 2.06, 26.45], [-9.19, 7.22, 26.28], [-9.24, 4.69, 27.29], [-6.9, 2.29, 6.81], [-4.98, 6.92, 6.79], [-4.21, 2.31, 6.79], [-4.61, 4.61, 8.48], [-4.61, 9.23, 8.48], [-2.3, 9.22, 10.14], [-6.92, 0.01, 10.14], [-6.92, 2.31, 11.75], [-6.92, 6.92, 11.75], [-4.62, 6.92, 13.38], [-4.62, 2.31, 13.38], [-4.62, 4.62, 15.02], [-4.62, 0.0, 15.02], [-2.31, 0.0, 16.65], [-6.92, 0.0, 16.65], [-2.31, 6.92, 18.28], [-6.92, 6.92, 18.28], [-4.62, 6.92, 19.91], [-4.62, 2.31, 19.91], [-4.62, 4.62, 21.54], [-4.62, 0.0, 21.54], [-2.35, 9.22, 23.2], [-6.89, 9.2, 23.18], [-2.33, 6.88, 24.81], [-2.38, 2.3, 24.87], [-4.58, 6.71, 26.68], [-4.73, 2.89, 26.4], [-4.67, 0.23, 27.16], [-7.71, 3.72, 48.97], [-1.25, 4.64, 49.22], [-1.24, 4.65, 46.4], [-7.7, 3.72, 46.22], [-7.71, 3.71, 43.44], [-1.25, 4.64, 43.44], [-1.25, 4.64, 40.61], [-7.71, 3.71, 40.61], [-7.71, 3.71, 37.78], [-1.25, 4.64, 37.78], [-1.25, 4.64, 34.95], [-7.71, 3.71, 34.95], [-7.82, 4.14, 32.14], [-1.36, 4.57, 32.27], [-0.37, 2.23, 29.5], [-7.38, 4.22, 29.32], [-4.02, 5.56, 48.97], [-6.79, 6.49, 49.22], [-6.78, 6.49, 46.4], [-4.01, 5.57, 46.22], [-4.02, 5.56, 43.44], [-6.79, 6.48, 43.44], [-6.79, 6.48, 40.61], [-4.02, 5.56, 40.61], [-4.02, 5.56, 37.78], [-6.79, 6.48, 37.78], [-6.79, 6.48, 34.95], [-4.02, 5.56, 34.95], [-3.84, 5.63, 31.93], [-6.41, 6.54, 32.05], [-5.59, 6.36, 29.29], [-2.23, 4.39, 28.91], [-5.86, 0.02, 48.97], [-8.63, 0.95, 49.22], [-8.62, 0.95, 46.4], [-5.86, 0.03, 46.22], [-5.87, 0.02, 43.44], [-8.64, 0.94, 43.44], [-8.64, 0.94, 40.61], [-5.87, 0.02, 40.61], [-5.87, 0.02, 37.78], [-8.64, 0.94, 37.78], [-8.64, 0.94, 34.95], [-5.87, 0.02, 34.95], [-5.87, 0.18, 32.1], [-8.61, 1.39, 32.0], [-8.87, 9.18, 28.1], [-6.35, 0.05, 29.34], [-2.17, 1.87, 48.97], [-4.94, 2.79, 49.22], [-4.93, 2.8, 46.4], [-2.16, 1.87, 46.22], [-2.17, 1.87, 43.44], [-4.94, 2.79, 43.44], [-4.94, 2.79, 40.61], [-2.17, 1.87, 40.61], [-2.17, 1.87, 37.78], [-4.94, 2.79, 37.78], [-4.94, 2.79, 34.95], [-2.17, 1.87, 34.95], [-2.21, 1.88, 31.96], [-4.88, 2.87, 31.92], [-4.78, 3.03, 29.17], [-2.72, 0.62, 29.09], [-0.32, 7.41, 48.97], [-3.1, 8.33, 49.22], [-3.08, 8.34, 46.4], [-0.32, 7.41, 46.22], [-0.33, 7.41, 43.44], [-3.1, 8.33, 43.44], [-3.1, 8.33, 40.61], [-0.33, 7.41, 40.61], [-0.33, 7.41, 37.78], [-3.1, 8.33, 37.78], [-3.1, 8.33, 34.95], [-0.33, 7.41, 34.95], [-0.14, 7.94, 32.43], [-3.17, 8.41, 32.23], [-2.88, 7.07, 29.5], [-0.19, 7.26, 29.98]], "largest_force_eV_per_A": 0.018}, "notes_on_the_results": {"warnings": ["InSb's bare levels, and so the dipole, are those of its partly filled plane, and may be far from a real surface's. So may the line-up, where the crystals hardly bond.", "r²SCAN inverts InSb's bands, at least with spin–orbit coupling, so its shifts are those of its p and s levels at Γ, which were told apart once beforehand. Its edges are less sure for that.", "The joined cell has rearranged, moving an atom of Ag in AgBr by 2.6 Å, and another search could end elsewhere.", "Alone, the slab of InSb has rearranged, moving an atom of In by 1.4 Å, much as in the joined cell. Its bare levels are that slab's, and the work is measured against it."]}, "run_times": ["structure search with the learned potential PET-MAD and D3 (136 atoms): 299 s on 16 vCPUs (AMD EPYC).", "r²SCAN+rVV10 potentials and edges of a bulk crystal in our DFT code, 2 runs (2 atoms): 5 s each on 16 vCPUs (AMD EPYC).", "HSE06 band edges of a bulk crystal in our DFT code, 2 runs (2 atoms): 5 to 6 s each on 16 vCPUs (AMD EPYC).", "r²SCAN+rVV10 relaxation of a slab in our DFT code, 5 runs (56 to 136 atoms): 58 to 659 s each on 16 vCPUs (AMD EPYC).", "r²SCAN+rVV10 single point of a slab in our DFT code, 5 runs (56 to 136 atoms): 34 to 183 s each on 16 vCPUs (AMD EPYC, Intel Xeon)."]}